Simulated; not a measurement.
{"formula": "Fr2KBr3", "space_group": "P-3m1", "property": "Bader charges", "method": {"name": "r²SCAN+rVV10, with Bader's analysis of the density", "program": "our DFT code", "known_error": "In our tests on over 100 crystals, our DFT code's and VASP's mean charges of an element differed by 0.01 e in the median, and by about 0.3 e at most, in perchlorates, where our DFT code's match a calculation with all the electrons."}, "notes": ["A Bader charge is not an oxidation state: in a salt it's usually smaller, and in an alloy it also counts how the atoms share the space.", "Our own script averages the atoms' charges, and gives any maximum of the density on a bond between two like atoms of a non-metal or metalloid to those atoms.", "The values leave out spin–orbit coupling.", "The remaining notes are on the crystal's structure and ground state.", "Nearly all the compounds of Fr from which the hull is built are copies of like elements' compounds, so a missing competing phase is likelier than usual.", "The gap of a halide in r²SCAN+rVV10 is typically 25 to 35% too narrow, by our tests.", "With spin–orbit coupling a gap in r²SCAN+rVV10 is usually too narrow, so it needn't be nearer the real one than the gap without."], "values": {"mean_charges_e": {"Fr": 0.84, "K": 0.85, "Br": -0.84}, "mean_basin_volumes_Å3": {"Fr": 45.6, "K": 23.1, "Br": 48.3}}, "structure": {"cell": {"a": 4.946, "c": 12.576}, "sites": [["Fr", "2d", "1/3", "2/3", 0.3188], ["K", "1a", 0, 0, 0], ["Br", "1b", 0, 0, 0.5], ["Br", "2d", "1/3", "2/3", 0.8629]], "relaxed_in": "r²SCAN+rVV10", "starting_structure": "a guess, made by putting other elements into another crystal's structure, with its cell estimated from like compounds, by learned potentials and a fit to DFT's volumes"}, "ground_state": {"method": "r²SCAN+rVV10", "program": "our DFT code", "energy_above_hull_meV_per_atom": 49, "magnetic_order": "none"}, "notes_on_the_results": {"notes": ["The basins leave out 3% of the cell, where the density is under 0.001 electrons per bohr³."]}, "run_times": {"this_property": ["Our DFT code, r²SCAN+rVV10 single point with Bader charges (6 atoms, 144 k-points): 11 s on 4 vCPUs (AMD EPYC)."]}}